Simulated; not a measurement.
{"film": "amorphous In–Ga–Zn oxide (In:Ga:Zn = 1:4:1)", "defect": "an added N₂ molecule", "series": "N₂ molecules in amorphous In–Ga–Zn oxide (In:Ga:Zn = 1:4:1), from site to site", "method": "Plane-wave PAW DFT in our DFT code, at the one k-point (¼, ¼, ¼) and at the film's own fixed lattice. r²SCAN found the structures, with the middle of a smooth cutoff at 330 eV in the searches and then at 540 eV. HSE06, DD-PBE0 and HISS are single points at those structures, at 510 eV. DD-PBE0 has 1/ε∞ = 0.294 of exact exchange, by the film's calculated ε∞, and HISS is a double range-separated hybrid. An even number of electrons was relaxed without spin, and then tested for a lower magnetic state in r²SCAN, but not in the hybrids. \"HSE06, relaxed\" is no single point, but has each structure converged again in HSE06. At each charge DFT relaxed starting structures about the site. Where a first round of those gave a form of the wanted sort, with an even number of electrons, a learned potential proposed more. The lowest form of that sort was taken, which needn't be the lowest in the cell. Where hops were searched, it then settled, step by step, into any lower minimum that it reaches with its charge kept, either over less than 0.2 eV or, if that minimum is no hop away, by a way no higher than its lowest hop. The film wasn't annealed about it. Only whole, neutral N₂ was searched. The first starts lay within about 3.5 Å of the chosen O, and were followed wherever they relaxed to. No dispersion correction was added, which would lower a molecule's energy in the film. Its turning and rattling are treated as harmonic vibrations, which is crude in a wide void. A formation energy counts from the free molecule at rest. The edges are from a 2×2×2 mesh through Γ. Electrons that spread over more than a quarter of the atoms are the band's, and give no value. Atoms' charges and spins, lengths and harmonic wavenumbers are r²SCAN's, the last with all but the defect's own atoms held. A free energy adds the ideal gases, those atoms' modes and an O₂'s spin states, less the chosen O's three modes for each O of the film that those atoms include or replace, and no other change in the film's vibrations or edges. To see whether the glass itself had relaxed, each of r²SCAN's forms was undone and relaxed, which can miss a gain. A form one hop away wasn't, and may include one. It's the end of a hop that was recorded, and others may end lower. In, Ga and Zn count as bonded to O, F or N within 2.65, 2.35 and 2.5 Å, and to Cl within 0.35 more. Two anions are bonded within 2.1 Å, or 2.3 with Cl. A metal's count of O leaves out an added O₂. Its bond to O is broken or made if it passes that length by 0.15 Å on both sides. Coordinates are in Å from the middle of the defect's anions, or from the O that has most of a lone hole, as are a form's distances to the chosen site and to other forms. The film's change leaves out any atom that is added or taken out, with its bonds.", "film's_making": "The film is modelled by 8 cubic, periodic and stoichiometric cells of 174 atoms, with no surface and no hydrogen of their own. A learned potential cooled each from a melt, at 10 K/ps from 1,900 to 700 K, at no pressure. r²SCAN relaxed the cells to zero pressure, though a cube keeps a shear stress of about 1 GPa, and aged them: it put a vacancy (neutral, and +2) or a proton at each O, or a hydride beside each metal atom, relaxed, undid that and relaxed again, and kept any form that was over 0.04 eV lower with no O–O or metal–metal bond. A wider search can still find lower ones. A sputtered or ALD film isn't made so, and its structure may differ.", "known_errors": "At 30 sites of ten such defects in three compositions, r²SCAN's search was repeated with up to twice the starts and other random shakes. Of their 55 forms, 51 kept their energy within 0.05 eV. The other four differed by 0.3 to 0.5 eV (20 to 35% of r²SCAN's mean gap), two each way, so a search can miss a lower form. In cells four times as large, relaxed again in r²SCAN at the lower cutoff and with no new search, 55 formation energies moved by 0.13 eV, and 39 levels by 0.12 (root mean squares; both about 9% of that gap). Those of charged added O, of two holes and of two trapped electrons moved by up to 0.5. At the same structures, 16 r²SCAN levels differed in VASP by 0.04 eV, and 47 formation energies by 0.08 (root mean squares; 3 and 6% of that gap).", "lab_check": "No energy or level of this defect in an amorphous film was compared with a measurement, so those and their trends with composition are unchecked.", "cell": {"atoms": "In12 Ga48 Zn12 O102", "side_Å": 12.95, "film's_density_g/cm³": 5.53}, "site": "cell 3, site 74, an O that was chosen beside its cell's widest void", "cell's_gap_eV": {"r²SCAN": 1.98, "HSE06": 3.14, "DD-PBE0": 4.28, "HISS": 4.07, "HSE06, relaxed": 3.17}, "charges": [{"charge": "0", "starting_structures": "27", "it_is": "an N₂ molecule", "bonds": ["N–N at 1.097 Å"], "its_anions": [{"atom": "N", "its_metals_(and_how_many_O_each_has)": "none", "Bader_charge_e": -0.04}, {"atom": "N", "its_metals_(and_how_many_O_each_has)": "none", "Bader_charge_e": -0.09}], "from_the_chosen_site_Å": 2.71, "film's_change": {"furthest_move": "O by 0.24 Å"}, "atoms_within_3.5_Å_xyz": "N 0.07 0.05 -0.54; N -0.07 -0.05 0.54; Zn -2.40 1.11 0.11; O -1.26 2.12 -1.19; O -0.69 -2.35 -1.28; O 1.93 1.80 -0.93; O 1.52 -2.05 1.14; In -0.46 -2.76 0.71; O 1.76 0.83 2.18; O 2.13 -1.22 -1.67; O -1.69 1.67 1.78; Ga 0.40 2.86 -0.88; O -2.89 -0.77 -0.50; O -1.59 -1.80 2.19; Ga 0.68 -2.08 -2.45; In 0.19 2.09 2.54; Ga -2.08 -1.31 -2.21; Ga 2.55 0.54 -2.09; Zn 2.99 1.32 0.74; Ga 1.98 -0.94 2.55; O -0.46 -0.83 -3.30", "its_own_atoms'_wavenumbers_cm⁻¹": [2349, 300, 272, 265, 232, 154], "formation_energy_eV": {"r²SCAN": 1.47, "HSE06": 1.93, "DD-PBE0": 1.91, "HISS": 1.9, "HSE06, relaxed": 1.92}, "to_add_for_a_free_energy_eV": {"against": "1 bar of N₂", "100 °C": 0.64}}], "note_on_the_runs": "A run of rough relaxations has up to four, with the time of all and the steps of the longest.", "run_times": ["rough r²SCAN relaxations of a search, in our DFT code, 9 runs (174 to 176 atoms): 87 to 3,146 s each on 4 vCPUs (AMD EPYC, Intel Xeon).", "relaxations with a learned potential, and not DFT (176 atoms): 8 s on one shared H100.", "r²SCAN relaxation and single point, in our DFT code, 2 runs (174 to 176 atoms): 247 to 416 s each on 8 vCPUs (Intel Xeon).", "single points in HSE06, DD-PBE0, HISS, with the search for lower states, in our DFT code (176 atoms): 51 s on one H100.", "HSE06 relaxation and single point, in our DFT code (176 atoms): 23 s on one H100.", "r²SCAN force constants by finite differences, in our DFT code, 2 runs (174 to 176 atoms): 244 to 510 s each on 8 vCPUs (AMD EPYC, Intel Xeon).", "the molecule N₂ in each method, with its modes, in our DFT code (2 atoms): 301 s on 8 vCPUs (Intel Xeon).", "single points in HSE06, DD-PBE0, HISS, with the search for lower states, in our DFT code (174 atoms): 748 s on 16 vCPUs (AMD EPYC).", "HSE06 relaxation and single point, in our DFT code (174 atoms): 477 s on 16 vCPUs (AMD EPYC).", "single points in r²SCAN, HSE06, DD-PBE0, HISS, with the search for lower states, in our DFT code (174 atoms): 3,505 s on 32 vCPUs (Intel Xeon).", "single points in HSE06, with the search for lower states, in our DFT code (174 atoms): 40 s on one H100."]}